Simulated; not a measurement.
{"subject": "Diffusion of C as an interstitial along the coincidence interface of Si-terminated NiSi2(111) with Ti-terminated TiN(111)", "series": ["Interstitials diffusing along the coincidence interface of Si-terminated NiSi2(111) with Ti-terminated TiN(111), in which the moving element changes", "Diffusion of C as an interstitial along interfaces of NiSi2 (fluorite), in which the liner or cap changes"], "method": "Plane-wave PAW r²SCAN, at a cutoff of 510 eV, with no spin–orbit coupling, zero-point energy, tunnelling or entropy. The periodic cell has 189 sites and one defect, 10.1 Å from its images. Its size is fixed, as are the atoms at its second interface, 16.0 Å away through the NiSi2 and 9.5 Å on the other side. The perfect crystal's cell has 96 sites, and meshes that are about as dense. A learned potential proposed the defect's forms and the hops between them, some of several atoms at once, from 4.5 Å into the NiSi2, where heights are negative, to 1.0 Å beyond the interface. The guest wasn't tried on the sites of the TiN or inside that, where it may lie lower. An optimiser of ours then relaxed on r²SCAN's forces the forms that might be lowest, and the forms and saddles of the lowest routes, aiming at 0.03 eV/Å, on 4 k-points and with a Gaussian smearing of 0.25 eV. Those runs had no spin. For some lesser hop it found only a path that stays under the route's top, and no saddle. Hops in which atoms pass from site to site in a ring round the cell, or that take an antisite about half its width from the rest of the defect, were left out. Each relaxed hop was traced from end to end, in steps that move no atom by more than about 1 Å, so a short one may have no points but its ends and its top. No frequencies were calculated. Each energy is a single point on 27 k-points, with a search for lower electronic states, extrapolated from a smearing of 0.15 eV. There the program solves a few k-points and interpolates to the rest, and the search's trials take a coarser mesh. The other methods are such single points on r²SCAN's deciding structures, on 27 k-points, scaled to their own volume of NiSi2: PBEsol (480 eV, lengths × 1.0007) and RPBE (480 eV, lengths × 1.0174). Lengths, charges and moments are r²SCAN's. A route is a chain of hops that carries C on without end, at least partly along the named direction, and its migration barrier is its highest point over that defect's lowest form. Each migration barrier counts from the lowest state in its own cell, so where the interface binds the mover it can have a higher one than the crystal and still carry more.", "known_errors": "In random cases without a gap, a second search, twice as hard and on another potential, changed the easiest direction's value by 0.03 eV on average (2% of the mean value), and by over 0.1 eV in 4 of 32, and the other direction's by 0.02 eV on average (1% of the mean value), and by over 0.1 eV in 3 of 32. In tests, mostly of metals' grain boundaries, a new search in a cell of about twice the area changed the easiest direction's value by 0.15 eV on average (8% of the mean value), and by over 0.1 eV in 7 of 12, and the other direction's by 0.13 eV on average (6% of the mean value), and by over 0.1 eV in 3 of 11. One ordered boundary or interface at 0 K isn't a real one, which is more disordered and has many routes. ", "lab_check": "This sort missed its lab check, of activation energies along wires' interfaces. Differences between liners or caps were off by 0.39 eV, or 128% of their measured size. Real liners and caps are often amorphous, and ours are crystals.", "clean_interface": {"method": "r²SCAN", "surface_cells_of_wire_and_partner": [7, 12], "angle_between_their_shortest_lattice_vectors_deg": 10.9, "wire_strain_percent": 0, "partner_principal_strains_percent": [-2.8, -2.8], "wire_thickness_A": 16.0, "partner_thickness_A": 9.5, "wire_atoms_in_a_full_layer": 21, "wire_atoms_added_at_the_interface": 0, "wires_outer_layers": [{"atoms": 21, "spacing_from_the_partners_first_layer_A": 2.79}], "pairs_across_the_interface": {"Ni-N": {"shortest_A": 3.99}, "Ni-Ti": {"shortest_A": 2.99, "within_3.41_A": {"pairs_per_nm2": 13.7, "mean_A": 3.09}}, "Si-N": {"shortest_A": 3.36}, "Si-Ti": {"shortest_A": 2.43, "within_3.25_A": {"pairs_per_nm2": 27.3, "mean_A": 2.75}}}, "a_layer_of_the_wire": "It has 3 planes, over which its values are means. The outermost plane is 2.09 Å from the partner's first layer.", "work_of_separation_J_m2": 3.46, "work_of_adhesion_against_a_perfect_face_J_m2": 3.46, "work_of_parting_one_layer_within_the_wire_J_m2": 2.17, "found_by": "learned potentials' searches over translations and the number of the wire's formula units, with the lowest forms relaxed in r²SCAN. The orientation and termination were chosen, and the interface was kept sharp."}, "in_the_perfect_crystal": [{"defect": "C as an interstitial", "searched": {"PET-MAD": {"starts": 19, "forms": 1, "paths": 28}, "r²SCAN": {"forms": 1, "paths": 3, "further_tops_looked_at": 5}}, "forms": [{"form": "A", "C": {"neighbours_A": {"Si": [1.78, 1.85, 1.86], "Ni": [1.91]}, "next_atom_beyond_those_A": 2.6, "Voronoi_volume_A3": 10.0, "Bader_charge_e": -2.5}, "over_the_lowest_form_eV": {"r²SCAN": 0.0}}], "main_hops": [{"hop": 1, "between_forms": ["A", "A"], "atoms_that_move_A": [["C", 0.8]], "C_at_the_top": {"neighbours_A": {"Si": [1.82, 1.82, 2.06, 2.09], "Ni": [1.9]}, "next_atom_beyond_those_A": 2.88, "Voronoi_volume_A3": 9.7, "Bader_charge_e": -2.49}, "top_over_its_two_ends_eV": {"r²SCAN": [0.15, 0.15]}, "top_over_the_lowest_form_eV": {"r²SCAN": 0.15}}, {"hop": 2, "between_forms": ["A", "A"], "atoms_that_move_A": [["C", 1.4]], "C_at_the_top": {"neighbours_A": {"Si": [1.76, 1.76], "Ni": [1.83]}, "next_atom_beyond_those_A": 2.72, "Voronoi_volume_A3": 11.3, "Bader_charge_e": -2.02}, "top_over_its_two_ends_eV": {"r²SCAN": [0.52, 0.52]}, "top_over_the_lowest_form_eV": {"r²SCAN": 0.52}}, {"hop": 3, "between_forms": ["A", "A"], "atoms_that_move_A": [["C", 1.23], ["Si", 0.88]], "C_at_the_top": {"neighbours_A": {"Si": [1.76, 1.76], "Ni": [2.1, 2.14]}, "next_atom_beyond_those_A": 2.62, "Voronoi_volume_A3": 10.1, "Bader_charge_e": -2.24}, "top_over_its_two_ends_eV": {"r²SCAN": [0.57, 0.57]}, "top_over_the_lowest_form_eV": {"r²SCAN": 0.57}}], "lowest_route_in_any_direction": {"hops_in_a_repeat": 4, "repeat_A": 3.8, "highest_hop": 3, "migration_barrier_eV": {"r²SCAN": 0.57, "PBEsol": 0.5, "RPBE": 0.45}}}], "at_the_interface": [{"defect": "C as an interstitial", "searched": {"PET-MAD": {"starts": 107, "forms": 38, "paths": 107}, "r²SCAN": {"forms": 7, "paths": 5, "further_tops_looked_at": 5}}, "forms": [{"form": "A", "C": {"height_A": -0.24, "neighbours_A": {"Si": [1.79], "Ti": [1.96, 2.11, 2.16], "Ni": [1.98]}, "next_atom_beyond_those_A": 2.83, "Voronoi_volume_A3": 9.9, "Bader_charge_e": -2.05}, "over_the_lowest_form_eV": {"r²SCAN": 0.0}}, {"form": "B", "C": {"height_A": -0.36, "neighbours_A": {"Si": [1.93, 2.08], "Ni": [2.01], "Ti": [2.06, 2.22, 2.32]}, "next_atom_beyond_those_A": 2.74, "Voronoi_volume_A3": 9.4, "Bader_charge_e": -2.08}, "over_the_lowest_form_eV": {"r²SCAN": 0.12}}, {"form": "C", "C": {"height_A": -0.23, "neighbours_A": {"Si": [1.83], "Ti": [2.0, 2.03, 2.29], "Ni": [2.01]}, "next_atom_beyond_those_A": 2.58, "Voronoi_volume_A3": 10.5, "Bader_charge_e": -1.98}, "atoms_between_sites": ["C", "Si"], "host_atoms_well_off_their_sites": 1, "over_the_lowest_form_eV": {"r²SCAN": 0.31}}, {"form": "D", "C": {"height_A": -0.27, "neighbours_A": {"Ni": [1.91], "Ti": [2.0, 2.15, 2.28], "Si": [2.02, 2.06]}, "next_atom_beyond_those_A": 2.85, "Voronoi_volume_A3": 9.4, "Bader_charge_e": -2.08}, "over_the_lowest_form_eV": {"r²SCAN": 0.41}}, {"form": "E", "C": {"height_A": -0.7, "neighbours_A": {"Si": [1.9, 2.0], "Ni": [2.17, 2.19], "Ti": [2.22, 2.27]}, "next_atom_beyond_those_A": 2.78, "Voronoi_volume_A3": 10.1, "Bader_charge_e": -2.01}, "atoms_between_sites": ["C", "Si"], "host_atoms_well_off_their_sites": 1, "over_the_lowest_form_eV": {"r²SCAN": 0.52}}, {"form": "F", "C": {"height_A": -0.28, "neighbours_A": {"Si": [1.87], "Ni": [2.0], "Ti": [2.05, 2.08]}, "next_atom_beyond_those_A": 2.38, "Voronoi_volume_A3": 10.1, "Bader_charge_e": -1.9}, "atoms_between_sites": ["C", "Si"], "host_atoms_well_off_their_sites": 1, "over_the_lowest_form_eV": {"r²SCAN": 0.55}}], "main_hops": [{"hop": 1, "between_forms": ["E", "B"], "atoms_that_move_A": [["C", 0.9]], "C_at_the_top": {"height_A": -0.63, "neighbours_A": {"Si": [1.94, 1.98], "Ni": [2.1, 2.45], "Ti": [2.17, 2.24]}, "next_atom_beyond_those_A": 2.86, "Voronoi_volume_A3": 10.2, "Bader_charge_e": -2.0}, "top_over_its_two_ends_eV": {"r²SCAN": [0.02, 0.42]}, "top_over_the_lowest_form_eV": {"r²SCAN": 0.54}}, {"hop": 2, "between_forms": ["C", "F"], "atoms_that_move_A": [["C", 1.62], ["Si", 1.13]], "C_at_the_top": {"height_A": -0.16, "neighbours_A": {"Si": [1.8], "Ti": [1.95, 2.06, 2.25], "Ni": [2.05]}, "next_atom_beyond_those_A": 2.8, "Voronoi_volume_A3": 9.9, "Bader_charge_e": -2.04}, "top_over_its_two_ends_eV": {"r²SCAN": [0.34, 0.09]}, "top_over_the_lowest_form_eV": {"r²SCAN": 0.64}}, {"hop": 3, "between_forms": ["E", "C"], "atoms_that_move_A": [["Si", 1.4], ["C", 0.91]], "C_at_the_top": {"height_A": -0.3, "neighbours_A": {"Si": [1.89, 2.12], "Ni": [2.01], "Ti": [2.03, 2.08, 2.36]}, "next_atom_beyond_those_A": 2.65, "Voronoi_volume_A3": 9.6, "Bader_charge_e": -2.01}, "top_over_its_two_ends_eV": {"r²SCAN": [0.36, 0.57]}, "top_over_the_lowest_form_eV": {"r²SCAN": 0.87}}, {"hop": 4, "between_forms": ["B", "D"], "atoms_that_move_A": [["C", 2.82]], "C_at_the_top": {"height_A": -0.25, "neighbours_A": {"Si": [1.83], "Ti": [1.97, 2.1], "Ni": [2.01]}, "next_atom_beyond_those_A": 2.38, "Voronoi_volume_A3": 10.2, "Bader_charge_e": -1.92}, "top_over_its_two_ends_eV": {"r²SCAN": [0.85, 0.56]}, "top_over_the_lowest_form_eV": {"r²SCAN": 0.97}}], "lowest_route_along_[-101]": {"hops_in_a_repeat": 7, "repeat_A": {"[-101]": 7.62, "[1-21]": 6.59}, "highest_hop": 4, "migration_barrier_eV": {"r²SCAN": 0.97, "PBEsol": 0.88, "RPBE": 0.87}}, "lowest_route_along_[1-21]": {"hops_in_a_repeat": 7, "repeat_A": {"[-101]": 7.62, "[1-21]": 6.59}, "highest_hop": 4, "migration_barrier_eV": {"r²SCAN": 0.97, "PBEsol": 0.88, "RPBE": 0.87}}}], "result": {"in the perfect crystal": {"migration_barrier_eV": {"r²SCAN": 0.57, "PBEsol": 0.5, "RPBE": 0.45}}, "along [-101]": {"migration_barrier_eV": {"r²SCAN": 0.97, "PBEsol": 0.88, "RPBE": 0.87}}, "along [1-21]": {"migration_barrier_eV": {"r²SCAN": 0.97, "PBEsol": 0.88, "RPBE": 0.87}}, "segregation_energy_eV_negative_if_bound": {"r²SCAN": -2.39, "PBEsol": -2.24, "RPBE": -2.16}, "easiest_top_over_the_lowest_state_in_the_perfect_crystal_eV": {"r²SCAN": -1.42, "PBEsol": -1.36, "RPBE": -1.29}, "easiest_direction_less_the_perfect_crystal_eV": {"r²SCAN": 0.4, "PBEsol": 0.38, "RPBE": 0.42}, "agreement": "The methods agree on the sign. In r²SCAN, PBEsol and RPBE the migration barrier is higher along the interface. They span 0.04 eV, or 10% of the largest.", "with_the_segregation_energy_counted": {"about": "That difference plus the segregation energy is the change in the activation energy of the flux that this defect carries, while it's dilute and in equilibrium with the perfect crystal. A strongly bound one soon fills its sites, and then gains less. Another defect may carry more.", "easiest_direction_less_the_perfect_crystal_eV": {"r²SCAN": -1.99, "PBEsol": -1.86, "RPBE": -1.74}, "agreement": "The methods agree on the sign. In r²SCAN, PBEsol and RPBE that flux has a lower activation energy along the interface. They span 0.25 eV, or 13% of the largest."}, "log10_rates": {"about": "The common logarithm of (kT/h) exp(−E/kT), per second, with that migration barrier as E. The prefactor is assumed, and entropies and correlation are left out, so it may be off by a few powers of ten. It's for a defect that is already there.", "at_100_C": {"easiest direction": {"r²SCAN": -0.2, "PBEsol": 1.0, "RPBE": 1.1, "spread": 1.3}, "perfect crystal": {"r²SCAN": 5.2, "PBEsol": 6.1, "RPBE": 6.8, "spread": 1.6}}, "at_400_C": {"easiest direction": {"r²SCAN": 5.9, "PBEsol": 6.6, "RPBE": 6.6, "spread": 0.7}, "perfect crystal": {"r²SCAN": 8.9, "PBEsol": 9.4, "RPBE": 9.8, "spread": 0.9}}}}, "structures": {"of": "C as an interstitial, at the interface, relaxed in r²SCAN", "cell_A": [[9.52, 3.2978, 0.0], [-7.616, 6.5957, 0.0], [0.0, 0.0, 25.4852]], "interface_at_z_A": 12.74, "symbols": "Si Si Si Si Si Si Si Ni Ni Ni Ni Ni Ni Ni Si Si Si Si Si Si Si N N N N N N N N N N N N Ti Ti Ti Ti Ti Ti Ti Ti Ti Ti Ti Ti Si Si Si Si Si Si Si Ni Ni Ni Ni Ni Ni Ni Si Si Si Si Si Si Si Si Si Si Si Si Si Si Ni Ni Ni Ni Ni Ni Ni Si Si Si Si Si Si Si Si Si Si Si Si Si Si Ni Ni Ni Ni Ni Ni Ni Si Si Si Si Si Si Si Si Si Si Si Si Si Si Ni Ni Ni Ni Ni Ni Ni Si Si Si Si Si Si Si Ti Ti Ti Ti Ti Ti Ti Ti Ti Ti Ti Ti N N N N N N N N N N N N Ti Ti Ti Ti Ti Ti Ti Ti Ti Ti Ti Ti N N N N N N N N N N N N Ti Ti Ti Ti Ti Ti Ti Ti Ti Ti Ti Ti C", "lowest_form_A": [[1.29, 8.69, 23.22], [-2.55, 2.26, 23.27], [-4.46, 5.4, 23.24], [1.12, 2.34, 23.24], [-0.52, 5.67, 23.22], [5.2, 2.33, 23.24], [3.0, 5.61, 23.22], [-0.62, 7.78, 24.16], [5.04, 4.51, 23.9], [3.16, 7.72, 24.16], [-0.69, 1.12, 23.9], [-2.49, 4.45, 23.9], [3.16, 1.16, 23.7], [1.22, 4.47, 24.16], [6.96, 3.38, 24.75], [5.09, 6.66, 24.75], [-6.36, 6.67, 24.65], [-0.66, 3.34, 24.75], [-2.57, 6.65, 24.65], [3.17, 3.35, 24.65], [1.26, 6.66, 24.87], [-0.64, 4.45, 20.0], [3.16, 1.16, 19.83], [2.24, 3.92, 19.96], [1.26, 6.66, 20.04], [-1.6, 7.17, 19.96], [5.09, 3.35, 19.92], [4.12, 6.12, 20.0], [7.91, 2.81, 20.0], [-2.55, 2.26, 19.97], [-3.52, 4.99, 19.92], [-6.39, 5.58, 19.96], [0.3, 1.74, 19.92], [-0.97, 2.77, 21.22], [-4.78, 6.15, 20.97], [1.93, 2.24, 20.97], [0.98, 4.98, 21.21], [-1.94, 5.49, 21.11], [4.71, 1.68, 20.97], [3.86, 4.47, 21.11], [-0.06, 7.73, 21.21], [6.62, 3.93, 21.22], [-3.79, 3.37, 21.22], [2.85, 7.26, 21.21], [-0.06, 0.11, 21.11], [3.17, 7.75, 0.9], [-0.64, 1.15, 0.75], [-2.53, 4.46, 0.75], [3.18, 1.16, 0.64], [1.27, 4.46, 0.9], [-0.62, 7.75, 0.9], [5.08, 4.46, 0.75], [1.28, 6.65, 1.7], [6.98, 3.39, 1.59], [5.12, 6.64, 1.59], [-6.34, 6.69, 1.54], [-0.66, 3.33, 1.59], [-2.57, 6.64, 1.54], [3.22, 3.33, 1.54], [1.28, 8.88, 2.35], [-2.53, 2.25, 2.4], [-4.45, 5.55, 2.34], [1.29, 2.27, 2.34], [-0.65, 5.54, 2.36], [5.1, 2.24, 2.34], [3.21, 5.53, 2.36], [5.12, 6.64, 3.92], [-6.32, 6.67, 3.88], [-0.62, 3.34, 3.92], [-2.54, 6.63, 3.88], [3.23, 3.33, 3.88], [1.3, 6.64, 3.97], [7.0, 3.37, 3.92], [3.22, 5.52, 4.68], [1.3, 8.86, 4.66], [-2.52, 2.25, 4.75], [-4.45, 5.54, 4.66], [1.31, 2.28, 4.66], [-0.62, 5.54, 4.67], [5.13, 2.22, 4.66], [3.19, 7.73, 5.45], [-0.58, 1.15, 5.44], [-2.53, 4.47, 5.46], [3.21, 1.15, 5.45], [1.3, 4.46, 5.47], [-0.59, 7.74, 5.48], [5.1, 4.41, 5.47], [-2.49, 2.24, 7.05], [-4.41, 5.57, 7.01], [1.35, 2.25, 7.0], [-0.6, 5.56, 7.02], [5.13, 2.21, 7.02], [3.22, 5.5, 7.02], [1.33, 8.84, 7.0], [5.11, 4.4, 7.78], [3.2, 7.72, 7.76], [-0.54, 1.13, 7.72], [-2.49, 4.5, 7.76], [3.24, 1.15, 7.73], [1.32, 4.45, 7.79], [-0.56, 7.72, 7.8], [5.14, 6.64, 8.45], [-6.21, 6.66, 8.63], [-0.59, 3.33, 8.46], [-2.54, 6.73, 8.72], [3.19, 3.25, 8.71], [1.32, 6.62, 8.62], [7.05, 3.34, 8.52], [-0.53, 1.13, 10.03], [-2.48, 4.53, 10.07], [3.2, 1.15, 11.76], [1.31, 4.41, 10.14], [-0.55, 7.72, 10.14], [5.09, 4.41, 10.09], [3.28, 7.7, 10.06], [7.08, 3.41, 10.77], [5.16, 6.6, 10.68], [-6.24, 6.57, 10.94], [-0.67, 3.34, 10.69], [-2.39, 6.71, 11.1], [3.12, 3.39, 11.08], [1.35, 6.56, 10.98], [-2.52, 2.32, 11.61], [-4.19, 5.29, 11.68], [0.98, 2.23, 11.66], [-0.58, 5.44, 11.67], [5.22, 2.51, 11.65], [3.34, 5.62, 11.68], [1.6, 8.62, 11.68], [-4.82, 6.14, 13.88], [-0.93, 2.88, 13.7], [-1.94, 5.58, 13.82], [4.72, 1.67, 13.9], [1.93, 2.27, 13.89], [0.96, 5.04, 13.75], [-0.01, 7.76, 13.75], [3.8, 4.42, 13.84], [2.8, 7.19, 13.79], [-0.04, 0.08, 13.82], [6.69, 3.86, 13.72], [-3.87, 3.35, 13.69], [-3.21, 6.62, 15.02], [0.62, 3.39, 14.96], [-0.33, 6.08, 14.97], [6.34, 2.25, 14.99], [3.51, 2.8, 15.03], [2.52, 5.56, 14.98], [1.54, 8.31, 14.99], [5.37, 5.02, 14.94], [-5.12, 4.44, 14.95], [1.55, 0.64, 15.01], [-1.3, 1.2, 14.95], [-2.26, 3.9, 14.9], [-3.52, 4.98, 16.18], [0.29, 1.72, 16.19], [-0.65, 4.45, 16.17], [-1.6, 7.18, 16.2], [3.16, 1.16, 16.22], [2.2, 3.92, 16.2], [1.24, 6.65, 16.2], [5.07, 3.38, 16.21], [4.1, 6.13, 16.18], [-6.38, 5.56, 16.2], [7.9, 2.81, 16.2], [-2.57, 2.27, 16.15], [-1.91, 5.54, 17.46], [1.87, 2.28, 17.45], [0.93, 5.02, 17.47], [-0.01, 7.75, 17.47], [4.77, 1.71, 17.45], [3.8, 4.48, 17.46], [2.82, 7.21, 17.48], [6.65, 3.92, 17.47], [-3.82, 3.35, 17.46], [-4.78, 6.09, 17.45], [-0.04, 0.06, 17.46], [-0.98, 2.81, 17.46], [-2.23, 3.91, 18.74], [1.55, 0.61, 18.69], [0.6, 3.38, 18.74], [-0.32, 6.11, 18.77], [-3.18, 6.64, 18.69], [3.48, 2.82, 18.69], [2.52, 5.57, 18.77], [6.36, 2.26, 18.74], [5.38, 5.01, 18.74], [-5.11, 4.43, 18.74], [1.57, 8.3, 18.77], [-1.29, 1.16, 18.74], [7.89, 2.9, 12.5]], "top_of_the_easiest_route_A": [[1.29, 8.69, 23.22], [-2.55, 2.26, 23.27], [-4.46, 5.4, 23.24], [1.12, 2.34, 23.24], [-0.52, 5.67, 23.22], [5.2, 2.33, 23.24], [3.0, 5.61, 23.22], [-0.62, 7.78, 24.16], [5.04, 4.51, 23.9], [3.16, 7.72, 24.16], [-0.69, 1.12, 23.9], [-2.49, 4.45, 23.9], [3.16, 1.16, 23.7], [1.22, 4.47, 24.16], [6.96, 3.38, 24.75], [5.09, 6.66, 24.75], [-6.36, 6.67, 24.65], [-0.66, 3.34, 24.75], [-2.57, 6.65, 24.65], [3.17, 3.35, 24.65], [1.26, 6.66, 24.87], [-0.64, 4.45, 20.0], [3.16, 1.16, 19.83], [2.24, 3.92, 19.96], [1.26, 6.66, 20.04], [-1.6, 7.17, 19.96], [5.09, 3.35, 19.92], [4.12, 6.12, 20.0], [7.91, 2.81, 20.0], [-2.55, 2.26, 19.97], [-3.52, 4.99, 19.92], [-6.39, 5.58, 19.96], [0.3, 1.74, 19.92], [-0.97, 2.77, 21.22], [-4.78, 6.15, 20.97], [1.93, 2.24, 20.97], [0.98, 4.98, 21.21], [-1.94, 5.49, 21.11], [4.71, 1.68, 20.97], [3.86, 4.47, 21.11], [-0.06, 7.73, 21.21], [6.62, 3.93, 21.22], [-3.79, 3.37, 21.22], [2.85, 7.26, 21.21], [-0.06, 0.11, 21.11], [3.13, 7.78, 0.9], [-0.68, 1.18, 0.75], [-2.57, 4.48, 0.75], [3.14, 1.18, 0.64], [1.23, 4.49, 0.9], [-0.67, 7.78, 0.9], [5.04, 4.49, 0.75], [1.22, 6.69, 1.7], [6.93, 3.42, 1.59], [5.07, 6.68, 1.59], [-6.38, 6.73, 1.55], [-0.7, 3.36, 1.59], [-2.62, 6.67, 1.54], [3.17, 3.36, 1.53], [1.23, 8.91, 2.35], [-2.59, 2.3, 2.4], [-4.5, 5.59, 2.33], [1.24, 2.31, 2.34], [-0.7, 5.58, 2.35], [5.04, 2.28, 2.33], [3.15, 5.57, 2.34], [5.02, 6.71, 3.91], [-6.41, 6.74, 3.88], [-0.71, 3.4, 3.91], [-2.62, 6.7, 3.88], [3.13, 3.4, 3.87], [1.2, 6.71, 3.96], [6.91, 3.43, 3.91], [3.11, 5.6, 4.65], [1.2, 8.94, 4.66], [-2.62, 2.33, 4.74], [-4.53, 5.62, 4.65], [1.22, 2.36, 4.66], [-0.72, 5.6, 4.67], [5.03, 2.3, 4.64], [3.1, 7.81, 5.44], [-0.68, 1.24, 5.42], [-2.63, 4.55, 5.46], [3.11, 1.23, 5.44], [1.2, 4.54, 5.48], [-0.7, 7.81, 5.44], [4.99, 4.49, 5.44], [-2.65, 2.36, 7.04], [-4.54, 5.67, 7.0], [1.21, 2.37, 7.01], [-0.74, 5.65, 7.01], [4.97, 2.32, 6.99], [3.06, 5.63, 7.0], [1.2, 8.94, 7.0], [4.92, 4.52, 7.73], [3.07, 7.83, 7.73], [-0.69, 1.25, 7.7], [-2.64, 4.6, 7.77], [3.09, 1.26, 7.73], [1.18, 4.58, 7.81], [-0.72, 7.82, 7.75], [4.98, 6.75, 8.46], [-6.38, 6.77, 8.62], [-0.74, 3.46, 8.48], [-2.7, 6.82, 8.71], [3.03, 3.36, 8.71], [1.18, 6.78, 8.61], [6.87, 3.46, 8.39], [-0.74, 1.29, 9.98], [-2.66, 4.61, 10.1], [3.04, 1.21, 11.76], [1.16, 4.57, 10.17], [-0.78, 7.86, 10.1], [4.84, 4.52, 10.05], [3.09, 7.85, 10.07], [6.8, 3.54, 10.6], [4.99, 6.68, 10.7], [-6.51, 6.72, 10.9], [-0.8, 3.47, 10.72], [-2.59, 6.79, 11.1], [2.95, 3.48, 11.1], [1.19, 6.78, 10.92], [-2.64, 2.35, 11.62], [-4.47, 5.37, 11.64], [0.85, 2.33, 11.67], [-0.69, 5.61, 11.63], [5.08, 2.65, 11.67], [3.14, 5.71, 11.66], [0.86, 9.38, 11.71], [-4.76, 6.14, 13.93], [-0.94, 2.81, 13.7], [-1.92, 5.57, 13.82], [4.74, 1.67, 13.88], [1.92, 2.26, 13.89], [0.97, 5.0, 13.73], [0.03, 7.72, 13.78], [3.79, 4.43, 13.8], [2.85, 7.18, 13.88], [0.03, -0.01, 13.83], [6.7, 3.84, 13.65], [-3.87, 3.36, 13.72], [-3.18, 6.63, 15.02], [0.62, 3.38, 14.95], [-0.31, 6.08, 14.98], [6.36, 2.26, 14.96], [3.51, 2.8, 15.01], [2.52, 5.53, 15.0], [1.56, 8.29, 15.08], [5.4, 4.99, 14.89], [-5.08, 4.46, 15.01], [1.57, 0.63, 15.03], [-1.27, 1.15, 14.91], [-2.24, 3.89, 14.89], [-3.48, 4.97, 16.19], [0.29, 1.71, 16.18], [-0.65, 4.43, 16.17], [-1.58, 7.19, 16.2], [3.18, 1.16, 16.22], [2.22, 3.9, 16.2], [1.25, 6.63, 16.24], [5.09, 3.37, 16.17], [4.12, 6.1, 16.19], [-6.35, 5.56, 16.24], [7.9, 2.82, 16.2], [-2.55, 2.25, 16.13], [-1.89, 5.54, 17.46], [1.88, 2.27, 17.46], [0.94, 5.0, 17.48], [-0.0, 7.75, 17.48], [4.78, 1.72, 17.45], [3.81, 4.47, 17.46], [2.84, 7.2, 17.49], [6.66, 3.92, 17.46], [-3.81, 3.34, 17.46], [-4.76, 6.08, 17.46], [-0.04, 0.06, 17.46], [-0.98, 2.8, 17.45], [-2.23, 3.9, 18.74], [1.56, 0.61, 18.69], [0.61, 3.38, 18.74], [-0.32, 6.1, 18.77], [-3.17, 6.64, 18.69], [3.48, 2.82, 18.69], [2.52, 5.56, 18.78], [6.36, 2.26, 18.74], [5.39, 5.01, 18.74], [-5.1, 4.43, 18.74], [1.57, 8.29, 18.78], [-1.28, 1.16, 18.74], [-7.85, 4.63, 12.49]]}, "run_times": ["search for forms and paths on the learned potential PET-MAD (190 atoms): 2,278 s on 16 vCPUs (Intel Xeon).", "r²SCAN relaxations of forms, paths and saddles in the DFT code, 20 runs (97 to 190 atoms): 165 to 6,218 s each on 8 vCPUs (AMD EPYC, Intel Xeon).", "search for forms and paths on the learned potential PET-MAD, 8 runs (97 to 190 atoms): 2 to 1,288 s each on 8 vCPUs (AMD EPYC, Intel Xeon).", "r²SCAN single point, with a search for lower electronic states, in the DFT code, 5 runs (190 atoms): 1,128 to 2,925 s each on 16 vCPUs (AMD EPYC, Intel Xeon, Intel Xeon 6975P-C, Intel Xeon Platinum 8375C).", "r²SCAN single point, with a search for lower electronic states, in the DFT code, 5 runs (190 atoms): 64 to 76 s each on one H100.", "PBEsol stresses of the perfect crystal, for its lattice, in the DFT code (3 atoms): 6 s on 16 vCPUs (AMD EPYC).", "PBEsol single point, with a search for lower electronic states, in the DFT code, 2 runs (190 atoms): 28 to 29 s each on one H100.", "RPBE stresses of the perfect crystal, for its lattice, in the DFT code (3 atoms): 6 s on 16 vCPUs (AMD EPYC).", "RPBE single point, with a search for lower electronic states, in the DFT code, 2 runs (190 atoms): 31 s each on one H100.", "r²SCAN single point, with a search for lower electronic states, in the DFT code (189 atoms): 58 s on one H200.", "PBEsol single point, with a search for lower electronic states, in the DFT code (189 atoms): 30 s on one H200.", "RPBE single point, with a search for lower electronic states, in the DFT code (189 atoms): 34 s on one H200.", "r²SCAN single point, with a search for lower electronic states, in the DFT code, 5 runs (96 to 97 atoms): 403 to 896 s each on 8 vCPUs (AMD EPYC, Intel Xeon).", "PBEsol single point, with a search for lower electronic states, in the DFT code, 4 runs (96 to 97 atoms): 211 to 286 s each on 8 vCPUs (AMD EPYC, Intel Xeon).", "RPBE single point, with a search for lower electronic states, in the DFT code, 4 runs (96 to 97 atoms): 232 to 643 s each on 8 vCPUs (AMD EPYC, Intel Xeon)."]}